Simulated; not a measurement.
{"formula": "FrLi3I4", "space_group": "Pm", "property": "Bader charges", "method": {"name": "r²SCAN+rVV10, with Bader's analysis of the density", "program": "our DFT code", "known_error": "In our tests on over 100 crystals, our DFT code's and VASP's mean charges of an element differed by 0.01 e in the median, and by about 0.3 e at most, in perchlorates, where our DFT code's match a calculation with all the electrons."}, "notes": ["A Bader charge is not an oxidation state: in a salt it's usually smaller, and in an alloy it also counts how the atoms share the space.", "Our own script averages the atoms' charges, and gives any maximum of the density on a bond between two like atoms of a non-metal or metalloid to those atoms.", "The values leave out spin–orbit coupling.", "The remaining notes are on the crystal's structure and ground state.", "Nearly all the compounds of Fr from which the hull is built are copies of like elements' compounds, so a missing competing phase is likelier than usual.", "The gap of a halide in r²SCAN+rVV10 is typically 25 to 35% too narrow, by our tests.", "With spin–orbit coupling a gap in r²SCAN+rVV10 is usually too narrow, so it needn't be nearer the real one than the gap without."], "values": {"mean_charges_e": {"Fr": 0.82, "Li": 0.89, "I": -0.88}, "mean_basin_volumes_Å3": {"Fr": 45.0, "Li": 4.1, "I": 58.2}}, "structure": {"cell": {"a": 10.877, "b": 4.644, "c": 11.529, "beta": 92.67}, "sites": [["Fr", "1a", 0, 0, 0], ["Fr", "1a", 0.4356, 0, 0.1598], ["Li", "1a", 0.1094, 0, 0.3712], ["Li", "1a", 0.4909, 0, 0.5435], ["Li", "1a", 0.8442, 0, 0.6387], ["Li", "1b", 0.2, 0.5, 0.6947], ["Li", "1b", 0.5651, 0.5, 0.8673], ["Li", "1b", 0.755, 0.5, 0.315], ["I", "1a", 0.2444, 0, 0.5759], ["I", "1a", 0.6225, 0, 0.7508], ["I", "1a", 0.8611, 0, 0.3993], ["I", "1b", 0.1528, 0.5, 0.246], ["I", "1b", 0.3157, 0.5, 0.909], ["I", "1b", 0.5337, 0.5, 0.4222], ["I", "1b", 0.715, 0.5, 0.0754], ["I", "1b", 0.9511, 0.5, 0.7268]], "relaxed_in": "r²SCAN+rVV10", "starting_structure": "a guess, made by putting other elements into another crystal's structure, with its cell estimated from like compounds, by learned potentials and a fit to DFT's volumes"}, "ground_state": {"method": "r²SCAN+rVV10", "program": "our DFT code", "energy_above_hull_meV_per_atom": 8, "magnetic_order": "none"}, "run_times": {"this_property": ["Our DFT code, r²SCAN+rVV10 single point with Bader charges (16 atoms, 72 k-points): 30 s on 16 vCPUs (AMD EPYC)."]}}